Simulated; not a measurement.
{"material": "Fd-3m PrPt₂(110) on Pnma LaAsTe(001)", "family": "metals on semiconductors and insulators", "design": {"substrate": "LaAsTe", "film": "PrPt2", "fit": 1}, "method": "One abrupt interface between two stoichiometric slabs in vacuum, at 0 K, with the film strained to the substrate. Indices are on the axes of each space group's standard setting. Each crystal was relaxed beforehand in r²SCAN+rVV10 in VASP. The learned potential PET-MAD ranked its faces and endings, and with D3 chose the arrangement, and but for magnetic metals and some other magnets set the film's thinning and inner displacements and each slab's far face, which DFT holds as they are. r²SCAN+rVV10 in our DFT code (PAW, 480 eV, dipole correction) relaxed up to 6 Å on each side of the interface, and the same atoms of each slab alone, for up to three pairs of endings. The values are those of the pair with the highest work of separation less the cost of its two cuts, which is the potential's less what the bare slabs gain in DFT. Band edges are those of the unstrained bulk crystals in HSE06, plus any spin–orbit shift from r²SCAN in VASP, lined up by the atoms' potentials in each slab's middle, and followed to the interface along any field there.", "check_against_measurements": {"summary": "The barriers were compared with published measurements on 249 pairs, whatever face was measured and with a pair's two barriers related by its measured gap, and were 0.45 eV off for electrons and 0.53 for holes (root mean square), with the largest misses on wide gaps. Their differences between two substrates under one metal beat predicting none, though for electrons only narrowly without the gaps of over 5 eV, but those between two metals on one substrate didn't: they were 0.44 eV off against 0.38, though 70% of those measured at 0.2 eV or more had the right sign. The works were compared with those of 62 pairs, mostly from liquid drops on ceramics or glass and then raised by 28% (the median by which the solid metals' calculated surface energies exceed their liquids' measured surface tensions), and were 0.76 J/m² too high on average, most of all on nitrides, SiC and diamond, and their differences were worse than predicting none (1.04 against 0.54 J/m²). The dipole is unchecked. Where two metals' barriers were calculated to differ by 0.65 eV or more, the measured difference was typically a third of that, so a ranking of metals is the calculation's, and may not hold in real contacts. The 25 electron barriers that were calculated at 0.6 eV or less, with 1.5 eV or more for holes, were 0.5 eV too low on average. About a fifth of the library was added after this comparison: most of its magnets, ordered alloys and semimetals, every crystal of over 24 atoms, and those with Pr, Nd or a noble gas. Eleven electron barriers with those metals, seven of them Cr's, were then 0.77 eV off, or 0.43 without Cr on BN, which was 2.2 eV too low. Three more were stopped unfinished.", "properties": {"electron barrier": {"bar": "missed, with an error in a change of substrate of 0.63 eV, against a bar of 0.40 and 1.31 for predicting no change", "least_change_taken_as_resolved": "0.65 eV"}, "hole barrier": {"bar": "missed, with an error in a change of substrate of 0.80 eV, against a bar of 0.40 and 1.71 for predicting no change", "least_change_taken_as_resolved": "0.8 eV"}}, "failed": {"a barrier's change between two metals on one substrate": "an error of 0.44 eV, against a bar of 0.40 and 0.38 for predicting no change", "work of separation": "an error in a change of 1.04 J/m², against a bar of 0.45 and 0.54 for predicting no change"}}, "known_limit": "Against measurements of liquid metals on crystals with a gap, this method's works of separation did worse than predicting no change. They are those of ideal, clean faces, and can be many times the measured ones, above all on diamond, SiC and nitrides.", "warnings": ["Spin–orbit coupling may close or invert LaAsTe's gap, which these edges don't allow for, so they may be out by a few tenths of an eV.", "The 4f electrons of Pr are held in the core, as for a trivalent atom, by pslibrary's PAW files with an added f projector that was set by agreement with VASP.", "Nothing tests how far the two crystals would react in time, or whether this interface could be grown. Other faces, endings or oxygen contents can give very different values."], "caution": "Some of these results are doubtful; see the notes after them.", "substrate": {"formula": "LaAsTe", "space_group": "Pnma", "lattice_lengths_A": [7.898, 4.183, 10.36], "face": "(001)", "cells_in_the_ending": 1, "outer_planes_before_relaxing": "LaTe, As at 1.2 Å, As at 2.0 Å", "on_the_relaxed_bare_face": "each element's outermost atom lies at a depth of 0.0 Å for Te, 0.5 Å for La and 1.2 Å for As", "hse06_gap_eV": 0.46, "r2scan_rvv10_gap_without_spin_orbit_coupling_eV": 0.27, "spin_orbit_coupling_included": true, "bare_ionisation_energy_eV": 4.18, "bare_electron_affinity_eV": 3.73}, "film": {"formula": "PrPt2", "space_group": "Fd-3m", "lattice_lengths_A": [7.769, 7.769, 7.769], "face": "(110)", "cells_in_the_ending": 1, "outer_planes_before_relaxing": "Pt, Pr₂Pt₂ at 1.4 Å, Pt₂ at 2.7 Å (the cut goes through a plane of Pt₂, and leaves it partly filled, with Pt)", "on_the_relaxed_bare_face": "each element's outermost atom lies at a depth of 0.0 Å for Pt and 1.0 Å for Pr", "note": "The lattice lengths are the unstrained crystal's, and the bare levels the strained film's.", "bare_work_function_eV": 3.93}, "fit": "3 cells of PrPt₂(110) on 4 of LaAsTe(001), with [001] along [100], in 132.2 Å² and 210 atoms; the film is strained by +1.7% and +1.5% in the plane and −1.3% along its normal", "values": {"electron_barrier_eV": -0.03, "hole_barrier_eV": 0.48, "work_of_separation_J_per_m2": 2.02, "shortest_distance_across_A": 2.44, "interface_dipole_eV": 0.24}, "standard_errors": {"work_of_separation_J_per_m2": 0.02, "electron_barrier_eV": 0.2, "hole_barrier_eV": 0.2, "interface_dipole_eV": 0.24, "shortest_distance_across_A": 0.05}, "definitions": {"electron_barrier_eV": "The substrate's conduction edge less the Fermi level.", "hole_barrier_eV": "The Fermi level less the substrate's valence edge.", "work_of_separation_J_per_m2": "The energy to part the interface into two relaxed slabs, with the film still strained.", "shortest_distance_across_A": "The shortest distance between an atom of the substrate and one of the film.", "interface_dipole_eV": "How far joining raises the film's levels against the substrate's, from where a common vacuum level puts them.", "standard_errors": "Rough allowances for tied endings, a field in a slab, charge in r²SCAN's bands or a semimetal's gap on the k-mesh. They aren't statistical, and leave out the method's own error."}, "search": ["the learned potential PET-MAD, with D3's dispersion, relaxed 32 placings of 3 pairs of endings, and has a work of separation of 2.06 J/m² for this one", "LaAsTe ends, before relaxing and in one cell of its face, in LaTe, As at 1.2 Å, As at 2.0 Å", "PrPt₂ ends, before relaxing and in one cell of its face, in Pt, Pr₂Pt₂ at 1.4 Å, Pt₂ at 2.7 Å (the cut goes through a plane of Pt₂, and leaves it partly filled, with Pt)", "the potential has no spin, and was given La in place of Pr"], "other_endings": ["in the same DFT with PrPt₂ ending in Pt₂, Pr₂Pt₂ at 1.4 Å, Pt₂ at 2.7 Å, which ranks 0.07 J/m² behind: electron barrier −0.03 eV, hole barrier 0.48 eV, dipole −0.02 eV and work of separation 2.05 J/m², with a bare work function of 3.68 eV for PrPt₂ and Pt–As nearest across (its joined cell's furthest atom, of Pr, moved 1.65 Å; less sure, for charge in r²SCAN's own bands, a negative barrier, a rearranged joined cell and a rearranged bare slab)", "in the same DFT with PrPt₂ ending in Pr₂Pt₂, Pt₂ at 1.4 Å, Pr₂Pt₂ at 2.7 Å, which ranks 0.32 J/m² behind: electron barrier −0.03 eV, hole barrier 0.49 eV, dipole −0.59 eV and work of separation 1.81 J/m², with a bare work function of 3.10 eV for PrPt₂ and Pt–La nearest across (its joined cell's furthest atom, of Pr, moved 1.86 Å; less sure, for charge in r²SCAN's own bands, a negative barrier and a rearranged joined cell)", "another pair of endings ties with the first, in this ranking or in the potential's alone, so its values could have come first"], "bonding": "shortest distance across 2.44 Å (Pt–As, the film's atom first); contacts within 1.17 times their covalent radii and 0.7 Å of both atoms' shortest: Pt–As 2.3 per nm² at 2.44–2.58 Å, Pt–La 6.8 per nm² at 2.84–3.72 Å, Pt–Te 0.8 per nm² at 2.86 Å, Pr–Te 6.1 per nm² at 3.02–3.60 Å, Pr–As 1.5 per nm² at 3.08–3.31 Å", "structure": {"cell_A": [[0.0, 7.898, 0.0], [-16.734, 0.0, 0.0], [0.0, 0.0, 51.84]], "symbols": "La Te As As Te La La Te As As Te La La Te As As Te La La Te As As Te La La Te As As Te La La Te As As Te La La Te As As Te La La Te As As Te La La Te As As Te La La Te As As Te La La Te As As Te La La Te As As Te La La Te As As Te La La Te As As Te La La Te As As Te La La Te As As Te La La Te As As Te La La Te As As Te La La Te As As Te La La Te As As Te La Pt Pr Pr Pt Pt Pt Pt Pr Pr Pt Pt Pt Pt Pr Pr Pt Pt Pt Pt Pr Pr Pt Pt Pt Pt Pr Pr Pt Pt Pt Pt Pr Pr Pt Pt Pt Pt Pr Pr Pt Pt Pt Pt Pr Pr Pt Pt Pt Pt Pr Pr Pt Pt Pt Pt Pr Pr Pt Pt Pt Pt Pr Pr Pt Pt Pt Pt Pr Pr Pt Pt Pt Pt Pr Pr Pt Pt Pt Pt Pr Pr Pt Pt Pt Pt Pr Pr Pt Pt Pt", "substrate_atoms": 120, "positions_from_the_learned_potential_A": [[-9.4, 5.45, 7.16], [-11.5, 3.26, 6.57], [-9.41, 0.6, 7.79], [-11.5, 7.23, 8.71], [-9.41, 4.53, 10.1], [-11.5, 2.13, 9.86], [-11.5, 6.13, 11.92], [-9.41, 0.73, 11.97], [-11.5, 3.25, 13.13], [-9.41, 4.65, 13.93], [-11.5, 7.17, 15.09], [-9.41, 1.76, 15.15], [-9.41, 5.71, 17.1], [-11.5, 3.22, 17.15], [-9.41, 0.7, 18.31], [-11.5, 7.2, 19.11], [-9.41, 4.68, 20.27], [-11.5, 2.18, 20.33], [-11.5, 6.13, 22.28], [-9.41, 0.73, 22.33], [-11.5, 3.25, 23.49], [-9.41, 4.65, 24.29], [-11.5, 7.17, 25.46], [-9.41, 1.76, 25.51], [-9.42, 5.77, 27.55], [-11.49, 3.31, 27.38], [-9.12, 0.56, 28.87], [-12.0, 7.03, 29.61], [-9.34, 4.52, 30.74], [-11.52, 2.14, 30.3], [-5.22, 5.45, 7.16], [-7.32, 3.26, 6.57], [-5.23, 0.6, 7.79], [-7.32, 7.23, 8.71], [-5.23, 4.53, 10.1], [-7.32, 2.13, 9.86], [-7.32, 6.13, 11.92], [-5.23, 0.73, 11.97], [-7.32, 3.25, 13.13], [-5.23, 4.65, 13.93], [-7.32, 7.17, 15.09], [-5.23, 1.76, 15.15], [-5.23, 5.71, 17.1], [-7.32, 3.22, 17.15], [-5.23, 0.7, 18.31], [-7.32, 7.2, 19.11], [-5.23, 4.68, 20.27], [-7.32, 2.18, 20.33], [-7.32, 6.13, 22.28], [-5.23, 0.73, 22.33], [-7.32, 3.25, 23.49], [-5.23, 4.65, 24.29], [-7.32, 7.17, 25.46], [-5.23, 1.76, 25.51], [-5.17, 5.71, 27.4], [-7.32, 3.35, 27.38], [-5.05, 0.75, 28.59], [-6.98, 7.2, 29.44], [-5.11, 4.71, 30.63], [-7.07, 2.27, 30.4], [-1.04, 5.45, 7.16], [-3.14, 3.26, 6.57], [-1.05, 0.6, 7.79], [-3.14, 7.23, 8.71], [-1.04, 4.53, 10.1], [-3.14, 2.13, 9.86], [-3.14, 6.13, 11.92], [-1.05, 0.73, 11.97], [-3.14, 3.25, 13.13], [-1.05, 4.65, 13.93], [-3.14, 7.17, 15.09], [-1.05, 1.76, 15.15], [-1.05, 5.71, 17.1], [-3.14, 3.22, 17.15], [-1.05, 0.7, 18.31], [-3.14, 7.2, 19.11], [-1.05, 4.68, 20.27], [-3.14, 2.18, 20.33], [-3.14, 6.13, 22.28], [-1.05, 0.73, 22.33], [-3.14, 3.25, 23.49], [-1.05, 4.65, 24.29], [-3.14, 7.17, 25.46], [-1.05, 1.76, 25.51], [-1.07, 5.71, 27.41], [-3.11, 3.23, 27.51], [-1.11, 0.74, 28.65], [-3.13, 7.31, 29.46], [-1.14, 4.83, 30.62], [-3.11, 2.22, 30.76], [-13.59, 5.45, 7.16], [-15.69, 3.26, 6.57], [-13.6, 0.6, 7.79], [-15.69, 7.23, 8.71], [-13.6, 4.53, 10.1], [-15.69, 2.13, 9.86], [-15.69, 6.13, 11.92], [-13.6, 0.73, 11.97], [-15.69, 3.25, 13.13], [-13.6, 4.65, 13.93], [-15.69, 7.17, 15.09], [-13.6, 1.76, 15.15], [-13.6, 5.71, 17.1], [-15.69, 3.22, 17.15], [-13.6, 0.7, 18.31], [-15.69, 7.2, 19.11], [-13.6, 4.68, 20.27], [-15.69, 2.18, 20.33], [-15.69, 6.13, 22.28], [-13.6, 0.73, 22.33], [-15.69, 3.25, 23.49], [-13.6, 4.65, 24.29], [-15.69, 7.17, 25.46], [-13.6, 1.76, 25.51], [-13.67, 5.67, 27.47], [-15.72, 3.23, 27.51], [-13.77, 0.61, 28.75], [-15.91, 7.21, 29.54], [-13.61, 4.41, 30.81], [-15.79, 2.16, 30.66], [-6.27, 6.96, 45.27], [-6.27, 4.19, 44.42], [-3.48, 6.64, 44.44], [-4.86, 1.51, 43.84], [-7.68, 1.51, 43.84], [-3.48, 3.74, 43.13], [-6.27, 7.39, 42.7], [-3.48, 0.46, 41.36], [-6.27, 2.53, 41.38], [-7.67, 5.41, 41.47], [-4.87, 5.41, 41.47], [-6.27, 7.35, 40.03], [-3.48, 3.44, 40.13], [-6.27, 4.45, 38.71], [-3.48, 6.39, 38.71], [-4.88, 1.47, 38.72], [-7.66, 1.47, 38.71], [-3.52, 3.43, 37.36], [-6.24, 7.41, 37.3], [-3.52, 0.31, 35.87], [-6.22, 2.47, 35.96], [-7.65, 5.4, 36.09], [-4.88, 5.35, 35.88], [-6.21, 7.35, 34.52], [-3.41, 3.44, 34.54], [-6.94, 4.77, 33.27], [-3.45, 6.59, 32.65], [-4.81, 1.49, 33.29], [-7.6, 1.66, 33.35], [-6.37, 7.58, 31.84], [-11.84, 6.96, 45.27], [-11.85, 4.19, 44.42], [-9.06, 6.64, 44.44], [-10.44, 1.51, 43.84], [-13.26, 1.51, 43.84], [-9.06, 3.74, 43.13], [-11.85, 7.39, 42.7], [-9.06, 0.46, 41.36], [-11.85, 2.53, 41.38], [-13.24, 5.41, 41.47], [-10.45, 5.41, 41.47], [-11.85, 7.35, 40.03], [-9.06, 3.44, 40.13], [-11.85, 4.45, 38.71], [-9.06, 6.39, 38.71], [-10.46, 1.47, 38.72], [-13.24, 1.47, 38.71], [-9.06, 3.45, 37.44], [-11.85, 7.4, 37.34], [-9.04, 0.22, 35.7], [-11.85, 2.45, 36.03], [-13.24, 5.41, 35.93], [-10.46, 5.39, 36.06], [-11.86, 7.38, 34.61], [-9.07, 3.39, 34.76], [-11.44, 4.66, 33.29], [-9.22, 7.47, 31.76], [-10.52, 1.66, 33.36], [-13.29, 1.6, 33.46], [-12.0, 7.59, 31.96], [-0.69, 6.96, 45.27], [-0.69, 4.19, 44.42], [-14.64, 6.64, 44.44], [-16.01, 1.51, 43.84], [-2.1, 1.51, 43.84], [-14.64, 3.74, 43.13], [-0.69, 7.39, 42.7], [-14.64, 0.46, 41.36], [-0.69, 2.53, 41.38], [-2.09, 5.41, 41.47], [-16.02, 5.41, 41.47], [-0.69, 7.35, 40.03], [-14.64, 3.44, 40.13], [-0.69, 4.45, 38.71], [-14.64, 6.39, 38.71], [-16.04, 1.47, 38.72], [-2.08, 1.47, 38.71], [-14.62, 3.47, 37.38], [-0.72, 7.41, 37.31], [-14.62, 0.43, 36.0], [-0.75, 2.34, 36.14], [-2.12, 5.38, 36.05], [-16.0, 5.45, 36.07], [-0.74, 7.23, 34.55], [-14.71, 3.52, 34.62], [-0.68, 4.32, 33.6], [-14.57, 6.56, 32.97], [-16.04, 1.46, 33.48], [-2.04, 1.41, 33.34], [-0.3, 7.34, 31.85]], "relaxed_positions_A": [[-9.4, 5.45, 7.16], [-11.5, 3.26, 6.57], [-9.41, 0.6, 7.79], [-11.5, 7.23, 8.71], [-9.41, 4.53, 10.1], [-11.5, 2.13, 9.86], [-11.5, 6.13, 11.92], [-9.41, 0.73, 11.97], [-11.5, 3.25, 13.13], [-9.41, 4.65, 13.93], [-11.5, 7.17, 15.09], [-9.41, 1.76, 15.15], [-9.41, 5.71, 17.1], [-11.5, 3.22, 17.15], [-9.41, 0.7, 18.31], [-11.5, 7.2, 19.11], [-9.41, 4.68, 20.27], [-11.5, 2.18, 20.33], [-11.5, 6.13, 22.28], [-9.41, 0.73, 22.33], [-11.5, 3.25, 23.49], [-9.41, 4.65, 24.29], [-11.5, 7.17, 25.46], [-9.41, 1.76, 25.51], [-9.42, 5.75, 27.56], [-11.49, 3.31, 27.41], [-9.13, 0.49, 28.96], [-11.87, 7.18, 29.49], [-9.31, 4.47, 30.78], [-11.52, 2.13, 30.38], [-5.22, 5.45, 7.16], [-7.32, 3.26, 6.57], [-5.23, 0.6, 7.79], [-7.32, 7.23, 8.71], [-5.23, 4.53, 10.1], [-7.32, 2.13, 9.86], [-7.32, 6.13, 11.92], [-5.23, 0.73, 11.97], [-7.32, 3.25, 13.13], [-5.23, 4.65, 13.93], [-7.32, 7.17, 15.09], [-5.23, 1.76, 15.15], [-5.23, 5.71, 17.1], [-7.32, 3.22, 17.15], [-5.23, 0.7, 18.31], [-7.32, 7.2, 19.11], [-5.23, 4.68, 20.27], [-7.32, 2.18, 20.33], [-7.32, 6.13, 22.28], [-5.23, 0.73, 22.33], [-7.32, 3.25, 23.49], [-5.23, 4.65, 24.29], [-7.32, 7.17, 25.46], [-5.23, 1.76, 25.51], [-5.18, 5.7, 27.4], [-7.31, 3.34, 27.41], [-5.02, 0.73, 28.6], [-6.98, 7.2, 29.44], [-5.08, 4.7, 30.58], [-7.08, 2.22, 30.44], [-1.04, 5.45, 7.16], [-3.14, 3.26, 6.57], [-1.05, 0.6, 7.79], [-3.14, 7.23, 8.71], [-1.04, 4.53, 10.1], [-3.14, 2.13, 9.86], [-3.14, 6.13, 11.92], [-1.05, 0.73, 11.97], [-3.14, 3.25, 13.13], [-1.05, 4.65, 13.93], [-3.14, 7.17, 15.09], [-1.05, 1.76, 15.15], [-1.05, 5.71, 17.1], [-3.14, 3.22, 17.15], [-1.05, 0.7, 18.31], [-3.14, 7.2, 19.11], [-1.05, 4.68, 20.27], [-3.14, 2.18, 20.33], [-3.14, 6.13, 22.28], [-1.05, 0.73, 22.33], [-3.14, 3.25, 23.49], [-1.05, 4.65, 24.29], [-3.14, 7.17, 25.46], [-1.05, 1.76, 25.51], [-1.07, 5.72, 27.42], [-3.11, 3.24, 27.51], [-1.1, 0.75, 28.69], [-3.11, 7.26, 29.49], [-1.1, 4.75, 30.58], [-3.12, 2.18, 30.82], [-13.59, 5.45, 7.16], [-15.69, 3.26, 6.57], [-13.6, 0.6, 7.79], [-15.69, 7.23, 8.71], [-13.6, 4.53, 10.1], [-15.69, 2.13, 9.86], [-15.69, 6.13, 11.92], [-13.6, 0.73, 11.97], [-15.69, 3.25, 13.13], [-13.6, 4.65, 13.93], [-15.69, 7.17, 15.09], [-13.6, 1.76, 15.15], [-13.6, 5.71, 17.1], [-15.69, 3.22, 17.15], [-13.6, 0.7, 18.31], [-15.69, 7.2, 19.11], [-13.6, 4.68, 20.27], [-15.69, 2.18, 20.33], [-15.69, 6.13, 22.28], [-13.6, 0.73, 22.33], [-15.69, 3.25, 23.49], [-13.6, 4.65, 24.29], [-15.69, 7.17, 25.46], [-13.6, 1.76, 25.51], [-13.66, 5.68, 27.48], [-15.72, 3.23, 27.51], [-13.75, 0.63, 28.72], [-15.93, 7.22, 29.52], [-13.6, 4.5, 30.73], [-15.71, 2.12, 30.71], [-6.29, 6.92, 45.19], [-6.3, 4.15, 44.34], [-3.51, 6.6, 44.36], [-4.88, 1.47, 43.76], [-7.71, 1.47, 43.76], [-3.51, 3.7, 43.05], [-6.3, 7.35, 42.62], [-3.51, 0.42, 41.28], [-6.3, 2.49, 41.3], [-7.69, 5.36, 41.39], [-4.9, 5.37, 41.39], [-6.3, 7.31, 39.95], [-3.51, 3.4, 40.05], [-6.3, 4.4, 38.63], [-3.51, 6.35, 38.63], [-4.91, 1.42, 38.64], [-7.69, 1.43, 38.63], [-3.53, 3.38, 37.27], [-6.28, 7.37, 37.25], [-3.53, 0.31, 35.87], [-6.25, 2.42, 35.95], [-7.69, 5.37, 36.03], [-4.9, 5.35, 35.89], [-6.25, 7.33, 34.52], [-3.51, 3.51, 34.43], [-6.72, 4.66, 33.28], [-3.41, 6.51, 32.69], [-4.86, 1.46, 33.32], [-7.63, 1.57, 33.36], [-6.34, 7.47, 31.84], [-11.87, 6.92, 45.19], [-11.87, 4.15, 44.34], [-9.09, 6.6, 44.36], [-10.46, 1.47, 43.76], [-13.28, 1.47, 43.76], [-9.08, 3.7, 43.05], [-11.88, 7.35, 42.62], [-9.09, 0.42, 41.28], [-11.88, 2.49, 41.3], [-13.27, 5.36, 41.39], [-10.47, 5.37, 41.39], [-11.88, 7.31, 39.95], [-9.09, 3.4, 40.05], [-11.88, 4.4, 38.63], [-9.09, 6.35, 38.63], [-10.49, 1.42, 38.64], [-13.27, 1.43, 38.63], [-9.09, 3.41, 37.36], [-11.88, 7.37, 37.26], [-9.06, 0.23, 35.73], [-11.88, 2.42, 35.98], [-13.26, 5.37, 35.89], [-10.48, 5.35, 36.0], [-11.87, 7.33, 34.54], [-9.07, 3.4, 34.68], [-11.5, 4.57, 33.27], [-9.21, 7.34, 31.85], [-10.53, 1.58, 33.39], [-13.31, 1.52, 33.45], [-12.01, 7.53, 31.9], [-0.71, 6.92, 45.19], [-0.72, 4.15, 44.34], [-14.66, 6.6, 44.36], [-16.04, 1.47, 43.76], [-2.13, 1.47, 43.76], [-14.66, 3.7, 43.05], [-0.72, 7.35, 42.62], [-14.67, 0.42, 41.28], [-0.72, 2.49, 41.3], [-2.11, 5.36, 41.39], [-16.05, 5.37, 41.39], [-0.72, 7.31, 39.95], [-14.67, 3.4, 40.05], [-0.72, 4.4, 38.63], [-14.67, 6.35, 38.63], [-16.06, 1.42, 38.64], [-2.11, 1.43, 38.63], [-14.64, 3.42, 37.3], [-0.74, 7.38, 37.25], [-14.65, 0.39, 35.97], [-0.74, 2.33, 36.07], [-2.13, 5.35, 36.0], [-16.02, 5.43, 36.0], [-0.78, 7.24, 34.52], [-14.73, 3.48, 34.55], [-0.72, 4.31, 33.54], [-14.6, 6.43, 33.06], [-16.06, 1.41, 33.44], [-2.06, 1.43, 33.38], [-0.32, 7.19, 31.84]], "largest_force_eV_per_A": 0.065}, "notes_on_the_results": {"warnings": ["The Fermi level has reached r²SCAN's own conduction band, whose carriers hold it back, so the barriers are less sure. The edges are read just behind the relaxed atoms.", "A negative barrier's size isn't reliable, since the edges were corrected after the charge had settled, and the k-mesh misses the band's extremum. It means that there is little or no barrier, and that the other is about the gap.", "The joined cell has rearranged, moving an atom of Pr in PrPt₂ by 1.7 Å, and another search could end elsewhere."]}, "run_times": ["structure search with the learned potential PET-MAD and D3 (210 atoms): 820 s on 16 vCPUs (AMD EPYC).", "r²SCAN+rVV10 potentials and edges of a bulk crystal in our DFT code (12 atoms): 10 s on 16 vCPUs (Intel Xeon).", "HSE06 band edges of a bulk crystal in our DFT code (12 atoms): 24 s on 16 vCPUs (AMD EPYC).", "r²SCAN+rVV10 relaxation of a slab in our DFT code, 7 runs (90 to 210 atoms): 96 to 1,982 s each on 16 vCPUs (AMD EPYC, Intel Xeon).", "r²SCAN+rVV10 single point of a slab in our DFT code, 3 runs (210 atoms): 349 to 699 s each on 60 vCPUs (Intel Xeon).", "r²SCAN+rVV10 single point of a slab in our DFT code, 4 runs (90 to 120 atoms): 62 to 334 s each on 16 vCPUs (AMD EPYC, Intel Xeon)."]}